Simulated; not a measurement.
{"property": "segregation of a dopant, solute or vacancy to a planar fault", "host": "SiC", "host_structure": "4H", "fault": "double Shockley stacking fault (6,2) on (0 0 0 1)", "guest": "Hf on a site of Si, neutral", "series": ["Guests on sites of Si at the double Shockley stacking fault (6,2) on (0 0 0 1) in 4H-SiC"], "definition": "A segregation energy is that of the cell with the guest at a site, less that with it at the reference, 14.2 Å from the fault's middle. A negative one means that the fault binds the guest. The fault's numbers are Zhdanov's, counted towards the Si face. The record is for this charge alone, which needn't be the stable one. The perfect crystal has two unlike sites, and the reference is the lower, which is cubic. Far from the fault the hexagonal one lies 0.229 eV higher in r²SCAN, and that much of such a site's energy isn't the fault's doing.", "method": "r²SCAN in VASP 6.6.1, with plane waves and PAW, in a fixed periodic cell of 288 sites, in which the faults lie 30 Å apart and the guest 10.7 Å from its images. The learned potential PET-MAD, which knows no charge, relaxed 24 starts, with the guest or its neighbours pushed off each site. r²SCAN relaxed every atom, from each ideal site, shaken and without symmetry. It took the PAW files C, Si and Hf_sv_GW, and our own optimiser moved the atoms. Any Bader charges are critic2's, on VASP's grid, and any moments are within the PAW spheres. The plane waves had a cutoff of 500 eV, with Gaussian smearing of 0.01 eV, and energies are taken to zero width. The k-mesh was 2×2×1, shifted off Γ. Each final structure was run with and without spin, unless it had closed shells and a gap of over 0.4 eV, and the lower state kept. HSE06 and PBEsol repeated the main sites as single points on r²SCAN's structures, at 500 and 500 eV. The structures were scaled by 1.001 for PBEsol, which brings the pure host to that functional's own volume. HSE06 began from r²SCAN's spin, at the one k-point (¼, ¼, ¼) and with a coarser grid for the orbitals, and its energies add r²SCAN's change from those to its own mesh and grid. There is no spin–orbit coupling, and no vibration or temperature. Neighbours are listed out to 2.30 Å, or to 1.22 times the nearest one's distance if that is more. The clean fault's and the perfect crystal's values are from smaller cells, with their own meshes and cutoffs.", "known_errors": "No segregation energy has been checked against a measurement. Wider or longer cells moved ten guests' energies by 0.003 eV (3%) on average, and at most by 0.019. A search with about three times the starts, and harder shakes, changed one of 32 cases drawn at random by over 0.01 eV: an interstitial H, by 0.08. None of those guests had a lone pair. Any checks and tests that are quoted were made in another program, our DFT code, on like cells. On 33 cases in semiconductors, the two programs' segregation energies differed on average by 0.005 eV (2%) in r²SCAN and 0.004 (2%) in HSE06, and at most by 0.04 of 1.5 eV.", "segregation_energy_on_the_site_nearest_the_fault's_middle_eV": {"r2SCAN": 0.201, "HSE06": 0.202, "PBEsol": 0.156}, "agreement": "The methods agree on the sign. They span 0.046, or 25% of their mean size.", "lowest_site_near_the_fault": {"height_ang": 4.08, "segregation_energy_eV": {"r2SCAN": 0.194, "HSE06": 0.193, "PBEsol": 0.152}}, "sites": [{"height_ang": -0.95, "segregation_energy_eV": {"r2SCAN": 0.201, "HSE06": 0.202, "PBEsol": 0.156}, "r2SCAN": {"without_the_guest": {"stacking": "cubic", "neighbours_ang": "3 C at 1.883, 1 C at 1.888"}, "neighbours_ang": "3 C at 2.087, 1 C at 2.095", "move_off_the_site_ang": 0.01, "bader_charge_e": 2.0, "gap_on_a_mesh_that_misses_the_band_edges_eV": 2.28}}, {"height_ang": 1.57, "segregation_energy_eV": {"r2SCAN": 0.2, "HSE06": 0.201, "PBEsol": 0.156}, "r2SCAN": {"without_the_guest": {"stacking": "cubic", "neighbours_ang": "3 C at 1.883, 1 C at 1.888"}, "neighbours_ang": "3 C at 2.087, 1 C at 2.095", "move_off_the_site_ang": 0.01, "bader_charge_e": 2.0, "gap_on_a_mesh_that_misses_the_band_edges_eV": 2.27}}, {"height_ang": -3.46, "segregation_energy_eV": {"r2SCAN": 0.21}, "r2SCAN": {"without_the_guest": {"stacking": "cubic", "neighbours_ang": "3 C at 1.883, 1 C at 1.888"}, "neighbours_ang": "3 C at 2.087, 1 C at 2.095", "move_off_the_site_ang": 0.0, "bader_charge_e": 2.0, "gap_on_a_mesh_that_misses_the_band_edges_eV": 2.29}}, {"height_ang": 4.08, "segregation_energy_eV": {"r2SCAN": 0.194, "HSE06": 0.193, "PBEsol": 0.152}, "r2SCAN": {"without_the_guest": {"stacking": "cubic", "neighbours_ang": "4 C at 1.884"}, "neighbours_ang": "3 C at 2.087, 1 C at 2.094", "move_off_the_site_ang": 0.01, "bader_charge_e": 2.0, "gap_on_a_mesh_that_misses_the_band_edges_eV": 2.27}}, {"height_ang": -13.53, "segregation_energy_eV": {"r2SCAN": 0.229}, "r2SCAN": {"without_the_guest": {"stacking": "hexagonal", "neighbours_ang": "3 C at 1.885, 1 C at 1.892"}, "neighbours_ang": "4 C at 2.089", "move_off_the_site_ang": 0.0, "bader_charge_e": 2.0, "gap_on_a_mesh_that_misses_the_band_edges_eV": 2.33}}, {"height_ang": 14.15, "role": "the reference", "stands_at_eV": 0.0, "r2SCAN": {"without_the_guest": {"stacking": "cubic", "neighbours_ang": "4 C at 1.883"}, "neighbours_ang": "3 C at 2.092, 1 C at 2.113", "move_off_the_site_ang": 0.06, "bader_charge_e": 2.0, "gap_on_a_mesh_that_misses_the_band_edges_eV": 2.31}}], "relaxation_volume_at_the_reference_from_the_cell's_pressure_r2SCAN_ang3": 10.0, "clean_fault_r2SCAN": {"energy_mJ_per_m2": -1.0, "expansion_along_the_normal_ang": -0.014, "volume_for_each_site_ang3": 10.31}, "perfect_crystal_r2SCAN": {"space_group": "P6_3mc (186)", "unstrained_cell_to_which_the_indices_refer": {"a_ang": 3.076, "b_ang": 3.076, "c_ang": 10.071, "alpha": 90.0, "beta": 90.0, "gamma": 120.0}, "bulk_modulus_at_fixed_shape_and_sites_GPa": 228, "unstrained_gap_on_its_own_denser_mesh_eV": 2.61}, "structures_r2SCAN": {"about": "The atoms are those nearest the guest, in Å from it, with z along the fault's normal.", "cell_ang": [[9.228, -5.328, 0.0], [0.0, 10.655, 0.0], [-1.538, 0.888, 30.199]], "at_a_height_of_-0.95_ang": ["Hf 0.000 0.000 0.000", "C 1.701 -0.982 -0.707", "C -1.701 -0.982 -0.707", "C 0.000 1.964 -0.707", "C 0.000 0.000 2.095", "Si 3.117 -0.010 -0.014", "Si -1.567 -2.694 -0.014", "Si 1.568 -2.694 -0.014", "Si -3.117 -0.010 -0.014", "Si -1.550 2.705 -0.014", "Si 1.550 2.705 -0.014", "Si 1.553 0.897 2.558", "Si 0.000 -1.793 2.558", "Si -1.553 0.897 2.558", "Si 1.567 -0.905 -2.559", "Si -1.568 -0.905 -2.559", "Si 0.000 1.810 -2.559"], "at_the_reference": ["Hf 0.000 0.000 0.000", "C -1.725 -0.996 -0.637", "C 1.726 -0.996 -0.637", "C 0.000 1.992 -0.637", "C 0.000 0.000 2.113", "C 0.000 0.000 -3.040", "Si -1.583 -0.914 -2.481", "Si 1.583 -0.914 -2.481", "Si 0.000 1.829 -2.481", "Si 1.552 2.710 0.059", "Si 3.124 -0.011 0.059", "Si -1.571 -2.699 0.059", "Si 1.572 -2.699 0.059", "Si -3.123 -0.012 0.059", "Si -1.552 2.711 0.059", "Si 0.000 -1.789 2.615", "Si -1.549 0.894 2.615", "Si 1.549 0.894 2.615"]}, "run_times": ["r²SCAN relaxation of the perfect crystal, in VASP (8 atoms): 614 s on 16 vCPUs (AMD EPYC).", "r²SCAN relaxation of a fault, with single points of it and of the perfect crystal, in VASP (24 atoms): 540 s on 32 vCPUs (AMD EPYC).", "a search of a guest's sites and forms on the learned potential PET-MAD (288 atoms): 184 s on 16 vCPUs (AMD EPYC).", "r²SCAN runs of the wide cell without a guest, in VASP, 2 runs (288 atoms): 1,237 to 5,371 s each on 32 vCPUs (AMD EPYC, Intel Xeon).", "r²SCAN relaxation and single point of a guest at one site, in VASP, 6 runs (288 atoms): 3,101 to 7,343 s each on 32 vCPUs (AMD EPYC, Intel Xeon).", "HSE06 single points on r²SCAN's structures, in VASP, 4 runs (288 atoms): 3,217 to 4,793 s each on 32 vCPUs (AMD EPYC).", "PBEsol search for the perfect crystal's volume, in VASP (8 atoms): 41 s on 16 vCPUs (AMD EPYC).", "PBEsol single points on r²SCAN's structures, in VASP, 4 runs (288 atoms): 388 to 473 s each on 32 vCPUs (AMD EPYC)."]}